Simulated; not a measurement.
{"series": "Wet etching by ClO⁻, as an oxidant, with 3 further water molecules: Si–H, with H or GeH₃ on the centre", "what_changes": "the number of GeH₃ groups on the centre", "about": "These values are gathered from the members' own records, and the series may have further members that aren't given here. A pair of members is compared in the methods that have both. The methods disagree on it if two put it in opposite orders, each by more than any stated margin, and it's otherwise too close to tell if one is within that margin. Signs are counted likewise. A percentage is null where the mean size is within the margin. Agreement between methods doesn't show that they're right.", "quantities": [{"quantity": "the free-energy barrier at 25 °C, in kJ/mol, as the largest rise from the separate reactants, their complex or an intermediate", "methods_and_checks": ["Each cluster is a free molecule, whose name gives the bond that breaks after a dash, or as atoms 1 and 2 of its SMILES, and one step's rate isn't a film's etch rate. The functionals' values are def2-TZVPD single points by PySCF 2.15.1, in SMD water unless another continuum is named, on B3LYP-D4's structures, which a learned potential proposed, and with B3LYP-D4's vibrations. Any CCSD(T) is Psi4 1.11's DLPNO, with MP2's correction to the basis limit and ωB97M-V's solvation. The separate reactants are the cluster alone, and the etchant with its waters, each at 1 mol/L but for water, which is pure. Every method's barrier is along the path whose top is the lowest found by ωB97M-V, though it may start from a minimum beside that path, and every method's highest free energy is on that same path, which needn't be the lowest by the other methods. These calculations missed their check against measurements. ωB97M-V's barriers are 13 kJ/mol (17%) off on average for molecules in water, and order 49 of 53 clearly different pairs rightly, but its differences are about as far off as the measured ones are large. Against films' etch rates it's 27 kJ/mol (30%) off for Si, Ge and their compounds, and 44 (54%) too low for metals' oxides. It orders only 24 of 35 clear pairs of films rightly, and wrongly makes nitride faster than silica in dilute HF, and Ge slower than Si in H₂O₂.", "The products' complex is the lowest oxidised form that was found, which may lie further steps beyond the last saddle.", "The search sought only the transfer of the oxidant's O, and not of its Cl, which may be much faster."], "members": [{"member": "SiH₃–H", "note": "Oxidation in several steps.", "ωB97M-V": 93.8, "PBE0-D3(BJ)": 75.2, "LC-ωPBE-D3(BJ)": 119.0, "CCSD(T)": 89.4, "ωB97M-V in C-PCM": 90.4}, {"member": "SiH₂(GeH₃)–H", "note": "Oxidation in several steps.", "ωB97M-V": 93.3, "PBE0-D3(BJ)": 70.4, "r²SCAN-D4": 42.3, "LC-ωPBE-D3(BJ)": 119.9, "CCSD(T)": 81.6, "ωB97M-V in C-PCM": 88.7}, {"member": "SiH(GeH₃)₂–H", "note": "Oxidation in several steps.", "ωB97M-V": 100.4, "PBE0-D3(BJ)": 78.1, "r²SCAN-D4": 46.0, "LC-ωPBE-D3(BJ)": 129.0, "ωB97M-V in C-PCM": 90.4}, {"member": "Si(GeH₃)₃–H", "note": "Oxidation in several steps.", "ωB97M-V": 100.2, "PBE0-D3(BJ)": 79.1, "r²SCAN-D4": 50.8, "LC-ωPBE-D3(BJ)": 128.1, "ωB97M-V in C-PCM": 92.3}]}, {"quantity": "the path's highest free energy above the separate reactants at 25 °C, in kJ/mol", "methods_and_checks": ["Each cluster is a free molecule, whose name gives the bond that breaks after a dash, or as atoms 1 and 2 of its SMILES, and one step's rate isn't a film's etch rate. The functionals' values are def2-TZVPD single points by PySCF 2.15.1, in SMD water unless another continuum is named, on B3LYP-D4's structures, which a learned potential proposed, and with B3LYP-D4's vibrations. Any CCSD(T) is Psi4 1.11's DLPNO, with MP2's correction to the basis limit and ωB97M-V's solvation. The separate reactants are the cluster alone, and the etchant with its waters, each at 1 mol/L but for water, which is pure. Every method's barrier is along the path whose top is the lowest found by ωB97M-V, though it may start from a minimum beside that path, and every method's highest free energy is on that same path, which needn't be the lowest by the other methods. These calculations missed their check against measurements. ωB97M-V's barriers are 13 kJ/mol (17%) off on average for molecules in water, and order 49 of 53 clearly different pairs rightly, but its differences are about as far off as the measured ones are large. Against films' etch rates it's 27 kJ/mol (30%) off for Si, Ge and their compounds, and 44 (54%) too low for metals' oxides. It orders only 24 of 35 clear pairs of films rightly, and wrongly makes nitride faster than silica in dilute HF, and Ge slower than Si in H₂O₂.", "The products' complex is the lowest oxidised form that was found, which may lie further steps beyond the last saddle.", "The search sought only the transfer of the oxidant's O, and not of its Cl, which may be much faster."], "members": [{"member": "SiH₃–H", "ωB97M-V": 93.8, "PBE0-D3(BJ)": 75.2, "LC-ωPBE-D3(BJ)": 119.0, "CCSD(T)": 89.4, "ωB97M-V in C-PCM": 90.4}, {"member": "SiH₂(GeH₃)–H", "ωB97M-V": 93.3, "PBE0-D3(BJ)": 70.4, "r²SCAN-D4": 42.3, "LC-ωPBE-D3(BJ)": 119.9, "CCSD(T)": 81.6, "ωB97M-V in C-PCM": 88.7}, {"member": "SiH(GeH₃)₂–H", "ωB97M-V": 100.4, "PBE0-D3(BJ)": 78.1, "r²SCAN-D4": 46.0, "LC-ωPBE-D3(BJ)": 129.0, "ωB97M-V in C-PCM": 90.4}, {"member": "Si(GeH₃)₃–H", "ωB97M-V": 100.2, "PBE0-D3(BJ)": 79.1, "r²SCAN-D4": 50.8, "LC-ωPBE-D3(BJ)": 128.1, "ωB97M-V in C-PCM": 92.3}]}]}